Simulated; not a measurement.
{"formula": "Sr3MgRu2O9", "space_group": "P2_1/c", "property": "orbital make-up of the electronic states", "method": {"name": "r²SCAN, with Löwdin's projections of the states", "program": "our DFT code", "known_error": "In our tests on 61 crystals, our DFT code and VASP agreed within 0.05 eV on a centre and 1 point on a share nine times in ten, but another choice of orbitals often changes a share by 10 to 60% of itself, and typically moves a centre by 0.1 eV, or by 0.3 for an early metal's d and 0.7 for a metal's p."}, "notes": ["Our DFT code projects the states on free atoms' orbitals, made orthogonal by Löwdin's method, and our own script averages over energy, so counts and shares are approximate.", "A shell's centre is the mean energy of the middle 80% of its filled states, over all its element's atoms, and its marks are the means around their 10% and 90% points. Its count includes its share of the bonds, so a formally empty shell has one too.", "What a shell has below the lowest energy that is counted, as in the 2s bands of N, O and F, is left out, so its count can be short.", "Energies are from the valence-band top, and states are counted down to −12 eV. A shell may have gaps between its marks, so its centre is a mean and needn't be a level. Weight in a distant band can pull a mark far out, and the centre too.", "The shares of the highest filled and the lowest empty state are means over any states that are degenerate with them. Those within 0.3 eV can differ, since a flatter band nearby can outweigh that state.", "The rest of the states lies in shells that aren't named, such as most elements' outer s, or in no orbital, as between the atoms. Most metals' empty p shells aren't projected on, so their neighbours' counts and shares take in part of that weight.", "The empty d shell of Sr is projected on for the shares, and not for the counts.", "The d shell of Sr is wide enough to take in part of the neighbours' states, so its weight in the filled states can be too high.", "The remaining notes are on the crystal's structure and ground state.", "r²SCAN can choose the wrong magnetic order, or give one to a crystal that really has none."], "caution": "The crystal's structure or ground state is in some doubt; see the notes after the results.", "structure": {"cell": {"a": 13.658, "b": 5.549, "c": 9.631, "beta": 90.33}, "sites": [["Sr", "4e", 0.0821, 0.0079, 0.666], ["Sr", "4e", 0.2496, 0.508, 0.5002], ["Sr", "4e", 0.4192, 0.0089, 0.3326], ["Mg", "2a", 0, 0, 0], ["Mg", "2b", 0.5, 0, 0], ["Ru", "4e", 0.1646, 0.4997, 0.8334], ["Ru", "4e", 0.3354, 0.5005, 0.1668], ["O", "4e", 0.0726, 0.0016, 0.1855], ["O", "4e", 0.0903, 0.7305, 0.9324], ["O", "4e", 0.0983, 0.245, 0.9241], ["O", "4e", 0.2373, 0.7358, 0.2377], ["O", "4e", 0.2464, 0.2368, 0.2289], ["O", "4e", 0.2659, 0.5023, 0.9834], ["O", "4e", 0.3992, 0.4979, 0.3419], ["O", "4e", 0.416, 0.744, 0.6046], ["O", "4e", 0.4244, 0.2303, 0.596]], "relaxed_in": "r²SCAN", "starting_structure": "a guess, made by putting other elements into another crystal's structure, and relaxing or resizing it with learned potentials"}, "values": {"filled_shells": {"Ru 4d": {"electrons_per_atom": 5.6, "centre_eV": -4.4, "lower_mark_eV": -6.5, "upper_mark_eV": -0.3}, "O 2p": {"electrons_per_atom": 5.1, "centre_eV": -2.9, "lower_mark_eV": -5.7, "upper_mark_eV": -0.9}}, "shares_within_0.3_eV_of_the_valence_band_top_percent": {"O 2p": 56, "Ru 4d": 38, "Sr 4d": 3, "the rest": 2}, "shares_within_0.3_eV_of_the_conduction_band_bottom_percent": {"Ru 4d": 61, "O 2p": 32, "Sr 4d": 4, "the rest": 3}, "shares_of_the_highest_filled_state_percent": {"O 2p": 58, "Ru 4d": 38, "Sr 4d": 3, "the rest": 2}, "shares_of_the_lowest_empty_state_percent": {"Ru 4d": 66, "O 2p": 25, "Sr 4d": 6, "the rest": 3}}, "ground_state": {"method": "r²SCAN", "program": "our DFT code", "energy_above_hull_meV_per_atom": 0, "magnetic_order": "antiferromagnetic"}, "notes_on_the_results": {"notes": ["The remaining notes are on the crystal's structure and ground state.", "Without a U, the gap in r²SCAN of a compound with moments on an open d shell can be several times too narrow.", "The ground state leaves out spin–orbit coupling, which is strong on Ru, and can change or remove the moments, and with them the order and any gap."]}, "run_times": {"this_property": ["Our DFT code, r²SCAN single point with density of states, 2 runs (60 atoms, 45 k-points, 240-point k-mesh for the density of states, spin-polarised): 18 to 19 min each on 16 vCPUs (AMD EPYC).", "Of these, the runs added for the analysis of the shells (methods run: r²SCAN) used 4.7 vCPU-hours.", "Of these, the runs added for the analysis of the band edges (methods run: r²SCAN) used 5.1 vCPU-hours.", "A calculation may also rest on runs that weren't added for it."]}}